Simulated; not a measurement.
{"series": "Local modes of O_P–O_P in zinc-blende GaP, by charge", "what_changes": "the charge", "about": "These values are gathered from the members' own records, and the series may have further members that aren't given here. A pair of members is compared in the methods that have both. The methods disagree on it if two put it in opposite orders, each by more than any stated margin, and it's otherwise too close to tell if one is within that margin. Signs are counted likewise. A percentage is null where the mean size is within the margin. Agreement between methods doesn't show that they're right.", "quantities": [{"quantity": "the harmonic wavenumber of the highest local vibrational mode of the defect's light atoms and their neighbours, in cm⁻¹", "methods_and_checks": ["Plane-wave PAW DFT in VASP, by finite displacements, in cells of 64 to 224 sites. Each method relaxes the defect itself, on one fixed lattice. A mode counts as local only outside the host's phonon bands, so a defect with none may still vibrate faster than one whose mode lies in a gap between them. Another method's value is for the mode that is highest in r²SCAN, though it may not be that method's own highest. It's r²SCAN's value times their ratio, which may be from a smaller cell or fewer k-points. A small v is a vacancy. For modes of heavier atoms, r²SCAN passed a check against 45 measured lines in semiconductors, with none in an oxide. It found no mode for one. Its harmonic values of the rest were 2.0% off on average and 9% at worst, and its changes between defects in one host were 8% off, with the right sign in 269 of the 270 that were over 3%. HSE06 was about 2% off, and PBEsol and RPBE 3 to 4% too low."], "members": [{"member": "-2", "note": "In r²SCAN it lies 53% above the host's phonon bands. The light atom with the largest share is O (87%), which is nearest to Ga at 1.88 Å and Ga at 1.98 Å.", "r²SCAN": 608.0, "HSE06": 608.0, "PBEsol": 574.0, "RPBE": 571.0}, {"member": "+2", "note": "In r²SCAN it lies 15% above the host's phonon bands. The light atom with the largest share is O (44%), which is nearest to Ga at 1.99 Å and Ga at 2.03 Å.", "r²SCAN": 459.0, "HSE06": 456.0, "PBEsol": 435.0, "RPBE": 419.0}], "agreement": {"margin": 10.0, "all methods": {"on_each_member's_sign": {"agree": 2, "disagree": 0}, "on_each_pair's_order": {"agree": 1, "disagree": 0}}, "HSE06 against r²SCAN": {"on_each_member's_sign": {"agree": 2, "disagree": 0}, "on_each_pair's_order": {"agree": 1, "disagree": 0}, "mean_difference": -1.5, "mean_absolute_difference_as_percent_of_the_mean_size": 0.3, "mean_absolute_difference_in_changes_between_members_as_percent_of_their_mean_size": 2.0}, "PBEsol against r²SCAN": {"on_each_member's_sign": {"agree": 2, "disagree": 0}, "on_each_pair's_order": {"agree": 1, "disagree": 0}, "mean_difference": -29.0, "mean_absolute_difference_as_percent_of_the_mean_size": 5.4, "mean_absolute_difference_in_changes_between_members_as_percent_of_their_mean_size": 6.7}, "RPBE against r²SCAN": {"on_each_member's_sign": {"agree": 2, "disagree": 0}, "on_each_pair's_order": {"agree": 1, "disagree": 0}, "mean_difference": -38.5, "mean_absolute_difference_as_percent_of_the_mean_size": 7.2, "mean_absolute_difference_in_changes_between_members_as_percent_of_their_mean_size": 2.0}}}]}